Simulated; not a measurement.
{"formula": "RaTe2", "space_group": "I4/mcm", "property": "electric field gradients and quadrupole couplings", "method": {"name": "r²SCAN+rVV10", "program": "dft", "known_error": "In our tests on 74 crystals, 83 quadrupole couplings of various elements lay typically 10% from the measured ones, and within 25% four times in five, though small ones can be far off."}, "notes": ["The gradients are for atoms at rest. Vzz is the tensor's principal value of largest size.", "Spin–orbit coupling is left out, which can move the gradients at and beside Te. In our tests it moved some heavy elements' by next to nothing, and Bi's in Bi₂Se₃ by over half.", "We haven't compared a gradient at Ra with measurement, so the known error doesn't cover it.", "The remaining notes are on the crystal's structure and ground state.", "Nearly all the compounds of Ra from which the hull is built are copies of like elements' compounds, so a missing competing phase is likelier than usual.", "Without spin–orbit coupling, a narrow gap in r²SCAN+rVV10 of a compound of Sb, Te, Hg or Tl can be too wide as well as too narrow."], "structure": {"cell": {"a": 7.326, "c": 9.236}, "sites": [["Ra", "4a", 0, 0, 0.25], ["Te", "8h", 0.1346, 0.6346, 0]], "relaxed_in": "r²SCAN+rVV10", "starting_structure": "a guess, made by putting other elements into another crystal's structure, with its cell estimated from like compounds, by learned potentials and a fit to DFT's volumes"}, "values": {"sites": {"Ra": {"Vzz_1e21_V_per_m2": -1.98, "asymmetry": 0.0, "Vzz_axis": "along c"}, "Te": {"Vzz_1e21_V_per_m2": 78.3, "asymmetry": 0.03}}}, "ground_state": {"method": "r²SCAN+rVV10", "program": "dft", "energy_above_hull_meV_per_atom": 9, "magnetic_order": "none"}, "run_times": {"this_property": ["r²SCAN+rVV10 single point with electric field gradients (6 atoms, 144 k-points): 20 s on 4 vCPUs (Intel Xeon)."]}}